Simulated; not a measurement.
{"material": "Ima2 Ba₂In₂O₅(100) on Fm-3m LiBr(100)", "family": "junctions of semiconductors and insulators", "design": {"substrate": "LiBr", "film": "Ba2In2O5", "fit": 1}, "method": "One abrupt interface between two stoichiometric slabs in vacuum, at 0 K, with the film strained to the substrate. Indices are on the axes of each space group's standard setting. Each crystal was relaxed beforehand in r²SCAN+rVV10 in VASP. The learned potential PET-MAD ranked its faces and endings, and with D3 chose the arrangement, and but for magnetic metals and some other magnets set the film's thinning and inner displacements and each slab's far face, which DFT holds as they are. r²SCAN+rVV10 in our DFT code (PAW, 480 eV, dipole correction) relaxed up to 6 Å on each side of the interface, and the same atoms of each slab alone, for up to three pairs of endings. The values are those of the pair with the highest work of separation less the cost of its two cuts, which is the potential's less what the bare slabs gain in DFT. Band edges are those of the unstrained bulk crystals in HSE06, plus any spin–orbit shift from r²SCAN in VASP, lined up by the atoms' potentials in each slab's middle, and followed to the interface along any field there.", "check_against_measurements": {"summary": "The valence offsets were compared with published measurements on 103 pairs, whatever face was measured, and the conduction offsets on 40, many of them derived from measured gaps. They were 0.91 and 0.93 eV off (root mean square). Half of the valence offsets were within 0.38 eV, but 19 missed by over 1 eV, and the worst by 3.9 eV. Sorted afterwards, those with a face that is said to be made neutral by a partly filled plane, or with a warning of a field, did no better than predicting no change, and those with a gap of over 6 eV were about 1.2 eV off. The work and the dipole are unchecked. About a fifth of the library was added after this comparison: most of its magnets, ordered alloys and semimetals, every crystal of over 24 atoms, and those with Pr, Nd or a noble gas.", "properties": {"valence offset": {"bar": "missed, with a mean error in a change of 0.92 eV, against a bar of 0.35 and 1.76 for predicting no change", "least_change_taken_as_resolved": "0.95 eV"}, "conduction offset": {"bar": "missed, with a mean error in a change of 0.70 eV, against a bar of 0.35 and 1.42 for predicting no change", "least_change_taken_as_resolved": "0.95 eV"}}}, "known_limit": "Our DFT code often warns that a k-mesh, which is shifted off Γ, lacks the crystal's symmetry. For 107 bulk crystals with that warning, the HSE06 gaps were within 0.1 eV of VASP's. Its effect on the slabs is untested.", "warnings": ["Nothing tests how far the two crystals would react in time, or whether this interface could be grown. Other faces, endings or oxygen contents can give very different values."], "caution": "Some of these results are doubtful; see the notes after them.", "substrate": {"formula": "LiBr", "space_group": "Fm-3m", "lattice_lengths_A": [5.442, 5.442, 5.442], "face": "(100)", "cells_in_the_ending": 1, "outer_planes_before_relaxing": "LiBr, LiBr at 2.7 Å", "on_the_relaxed_bare_face": "each element's outermost atom lies at a depth of 0.0 Å for Br and 0.2 Å for Li", "hse06_gap_eV": 6.13, "r2scan_rvv10_gap_without_spin_orbit_coupling_eV": 5.91, "spin_orbit_coupling_included": true, "bare_ionisation_energy_eV": 7.13, "bare_electron_affinity_eV": 1.0}, "film": {"formula": "Ba2In2O5", "space_group": "Ima2", "lattice_lengths_A": [16.691, 6.109, 5.96], "face": "(100)", "cells_in_the_ending": 1, "outer_planes_before_relaxing": "InO, O₂ at 1.9 Å, Ba₂ at 2.4 Å (the cut goes through a plane of In₂O₂, and leaves it partly filled, with InO)", "on_the_relaxed_bare_face": "each element's outermost atom lies at a depth of 0.0 Å for O, 0.1 Å for In and 2.3 Å for Ba", "note": "The lattice lengths are the unstrained crystal's, and the bare levels the strained film's.", "hse06_gap_eV": 2.18, "r2scan_rvv10_gap_without_spin_orbit_coupling_eV": 1.34, "spin_orbit_coupling_included": true, "bare_ionisation_energy_eV": 5.7, "bare_electron_affinity_eV": 3.52}, "fit": "2 cells of Ba₂In₂O₅(100) on 5 of LiBr(100), with [011] along [01-3], in 74.0 Å² and 178 atoms; the film is strained by +2.1% and −0.4% in the plane and −0.5% along its normal", "values": {"valence_offset_eV": 1.74, "conduction_offset_eV": -2.22, "work_of_separation_J_per_m2": 0.51, "shortest_distance_across_A": 1.78, "interface_dipole_eV": 0.31, "alignment": "straddling (type I), with the lower conduction edge in Ba₂In₂O₅ and the higher valence edge in Ba₂In₂O₅"}, "standard_errors": {}, "definitions": {"valence_offset_eV": "The film's valence edge less the substrate's.", "conduction_offset_eV": "The film's conduction edge less the substrate's.", "work_of_separation_J_per_m2": "The energy to part the interface into two relaxed slabs, with the film still strained.", "shortest_distance_across_A": "The shortest distance between an atom of the substrate and one of the film.", "interface_dipole_eV": "How far joining raises the film's levels against the substrate's, from where a common vacuum level puts them."}, "search": ["the learned potential PET-MAD, with D3's dispersion, relaxed 32 placings, and has a work of separation of 0.61 J/m² for this one", "LiBr ends, before relaxing and in one cell of its face, in LiBr, LiBr at 2.7 Å", "Ba₂In₂O₅ ends, before relaxing and in one cell of its face, in InO, O₂ at 1.9 Å, Ba₂ at 2.4 Å (the cut goes through a plane of In₂O₂, and leaves it partly filled, with InO)"], "other_endings": [], "bonding": "shortest distance across 1.78 Å (O–Li, the film's atom first); contacts within 1.17 times their covalent radii and 0.7 Å of both atoms' shortest: O–Li 4.1 per nm² at 1.78–1.82 Å, In–Br 2.7 per nm² at 2.63–2.68 Å, Ba–Br 1.4 per nm² at 3.62 Å", "structure": {"cell_A": [[3.848, 7.696, 0.0], [-7.696, 3.848, 0.0], [0.0, 0.0, 57.6]], "symbols": "Li Br Li Br Li Br Li Br Li Br Li Br Li Br Li Br Li Br Li Br Li Br Li Br Li Br Li Br Li Br Li Br Li Br Li Br Li Br Li Br Li Br Li Br Li Br Li Br Li Br Li Br Li Br Li Br Li Br Li Br Li Br Li Br Li Br Li Br Li Br In O O O Ba Ba O O In In O O Ba Ba O O In In O O O O Ba Ba O O In In O O Ba Ba O O In In O O O O Ba Ba O O In In O O Ba Ba O O In O In O O O Ba Ba O O In In O O Ba Ba O O In In O O O O Ba Ba O O In In O O Ba Ba O O In In O O O O Ba Ba O O In In O O Ba Ba O O In O", "substrate_atoms": 70, "positions_from_the_learned_potential_A": [[-3.85, 7.7, 6.91], [-1.92, 5.77, 6.68], [-1.91, 5.78, 9.39], [-3.85, 7.69, 9.47], [-3.85, 3.85, 12.16], [-1.92, 5.77, 12.16], [-1.92, 5.77, 14.88], [-3.85, 3.85, 14.88], [-3.85, 3.85, 17.6], [-1.92, 5.77, 17.6], [-2.11, 5.72, 20.39], [-3.88, 3.78, 20.22], [-4.33, 3.98, 24.07], [-2.47, 5.43, 23.07], [-7.69, 3.85, 6.91], [-1.92, 9.62, 6.68], [-1.91, 9.63, 9.39], [-3.85, 11.54, 9.47], [-3.85, 7.7, 12.16], [-1.92, 9.62, 12.16], [-1.92, 9.62, 14.88], [-3.85, 7.7, 14.88], [-3.85, 7.7, 17.6], [-1.92, 9.62, 17.6], [-1.98, 9.71, 20.34], [-3.86, 7.74, 20.33], [-3.08, 7.69, 23.72], [-1.51, 9.49, 23.03], [0.0, 3.85, 6.91], [-5.77, 5.77, 6.68], [-5.76, 5.78, 9.39], [0.0, 3.84, 9.47], [0.0, 0.0, 12.16], [-5.77, 5.77, 12.16], [-5.77, 5.77, 14.88], [0.0, 0.0, 14.88], [0.0, 0.0, 17.6], [-5.77, 5.77, 17.6], [-5.71, 5.74, 20.15], [0.01, 0.08, 20.52], [-7.04, 4.88, 24.54], [-5.85, 6.73, 23.28], [0.0, 7.7, 6.91], [1.93, 5.77, 6.68], [1.94, 5.78, 9.39], [0.0, 7.69, 9.47], [-0.0, 3.85, 12.16], [1.92, 5.77, 12.16], [1.92, 5.77, 14.88], [-0.0, 3.85, 14.88], [-0.0, 3.85, 17.6], [1.92, 5.77, 17.6], [2.06, 5.81, 20.12], [-0.07, 3.85, 20.39], [-0.52, 3.96, 22.94], [0.75, 6.22, 24.53], [-3.85, 3.85, 6.91], [-1.92, 1.92, 6.68], [-1.91, 1.93, 9.39], [-3.85, 3.84, 9.47], [-0.0, 7.7, 12.16], [-1.92, 1.92, 12.16], [-1.92, 1.92, 14.88], [-0.0, 7.7, 14.88], [-0.0, 7.7, 17.6], [-1.92, 1.92, 17.6], [-1.91, 1.94, 20.07], [0.18, 7.6, 20.48], [0.63, 8.28, 22.91], [-1.64, 2.03, 24.31], [0.81, 3.26, 50.49], [-0.98, 2.81, 50.92], [-0.26, 9.2, 48.72], [2.87, 7.34, 48.43], [0.53, 6.37, 48.11], [-1.61, 2.32, 48.26], [-0.58, 4.34, 46.49], [0.43, 1.5, 46.43], [-0.61, 9.18, 46.23], [3.27, 7.26, 46.39], [-3.5, 3.39, 46.2], [1.28, 8.22, 46.12], [-5.49, 4.32, 44.52], [-1.49, 2.44, 44.52], [0.95, 3.42, 44.06], [3.49, 7.49, 44.06], [-2.84, 5.03, 42.17], [-0.2, 9.12, 42.17], [-2.6, 2.95, 42.17], [0.86, 7.31, 42.17], [3.49, 7.49, 40.28], [0.96, 3.42, 40.28], [-1.49, 2.45, 39.82], [-5.49, 4.32, 39.83], [1.29, 8.19, 38.15], [-3.47, 3.4, 38.15], [3.23, 7.26, 38.02], [-0.61, 9.18, 38.02], [0.38, 1.48, 37.89], [-0.63, 4.35, 37.89], [-1.65, 2.39, 36.22], [0.44, 6.29, 36.21], [2.88, 7.27, 35.76], [-0.36, 9.41, 35.76], [1.0, 3.1, 33.87], [-2.12, 5.27, 33.87], [-6.45, 4.87, 33.87], [-1.06, 3.46, 33.87], [-0.36, 9.41, 31.98], [2.88, 7.27, 31.98], [0.43, 6.3, 31.52], [-1.65, 2.39, 31.52], [-0.61, 4.34, 29.84], [0.33, 1.53, 29.6], [-0.66, 9.22, 29.65], [3.27, 7.23, 29.46], [-3.47, 3.37, 29.64], [1.3, 8.23, 29.36], [-5.27, 4.59, 27.87], [-1.64, 2.68, 27.77], [1.26, 3.51, 27.22], [-3.99, 10.74, 27.35], [-2.5, 10.0, 26.02], [-5.65, 4.07, 25.3], [-1.11, 9.03, 50.49], [-2.91, 8.58, 50.92], [1.66, 3.43, 48.72], [-2.9, 5.42, 48.43], [-5.24, 4.45, 48.11], [-3.54, 8.09, 48.26], [-2.5, 10.11, 46.49], [-1.49, 7.27, 46.43], [1.32, 3.41, 46.23], [-2.51, 5.34, 46.39], [2.27, 5.31, 46.2], [-4.49, 6.3, 46.12], [0.28, 6.24, 44.52], [-3.41, 8.22, 44.52], [-0.97, 9.19, 44.06], [-2.28, 5.57, 44.06], [2.93, 6.95, 42.17], [-5.97, 7.2, 42.17], [-4.52, 8.72, 42.17], [-4.91, 5.39, 42.17], [-2.28, 5.57, 40.28], [-0.97, 9.19, 40.28], [-3.41, 8.22, 39.82], [0.28, 6.24, 39.83], [-4.48, 6.27, 38.15], [2.3, 5.32, 38.15], [-2.54, 5.34, 38.02], [1.31, 3.41, 38.02], [-1.54, 7.25, 37.89], [-2.56, 10.12, 37.89], [-3.57, 8.17, 36.22], [-5.34, 4.37, 36.21], [-2.9, 5.35, 35.76], [1.57, 3.64, 35.76], [-0.92, 8.88, 33.87], [-4.05, 11.05, 33.87], [-0.67, 6.79, 33.87], [-2.99, 9.23, 33.87], [1.56, 3.64, 31.98], [-2.89, 5.35, 31.98], [-5.34, 4.37, 31.52], [-3.57, 8.16, 31.52], [-2.57, 10.13, 29.97], [-1.52, 7.27, 29.9], [1.28, 3.44, 29.78], [-2.52, 5.31, 29.79], [2.23, 5.33, 29.58], [-4.53, 6.28, 29.75], [0.09, 6.36, 27.84], [-3.45, 7.98, 28.1], [-1.07, 9.22, 27.39], [-2.44, 5.36, 27.68], [2.08, 4.22, 25.54], [-3.62, 8.35, 25.35]], "relaxed_positions_A": [[-3.85, 7.7, 6.91], [-1.92, 5.77, 6.68], [-1.91, 5.78, 9.39], [-3.85, 7.69, 9.47], [-3.85, 3.85, 12.16], [-1.92, 5.77, 12.16], [-1.92, 5.77, 14.88], [-3.85, 3.85, 14.88], [-3.85, 3.85, 17.6], [-1.92, 5.77, 17.6], [-2.11, 5.72, 20.46], [-3.88, 3.79, 20.18], [-4.34, 3.96, 24.14], [-2.5, 5.44, 23.04], [-7.69, 3.85, 6.91], [-1.92, 9.62, 6.68], [-1.91, 9.63, 9.39], [-3.85, 11.54, 9.47], [-3.85, 7.7, 12.16], [-1.92, 9.62, 12.16], [-1.92, 9.62, 14.88], [-3.85, 7.7, 14.88], [-3.85, 7.7, 17.6], [-1.92, 9.62, 17.6], [-1.96, 9.68, 20.42], [-3.86, 7.74, 20.28], [-3.03, 7.7, 23.79], [-1.55, 9.53, 22.98], [0.0, 3.85, 6.91], [-5.77, 5.77, 6.68], [-5.76, 5.78, 9.39], [0.0, 3.84, 9.47], [0.0, 0.0, 12.16], [-5.77, 5.77, 12.16], [-5.77, 5.77, 14.88], [0.0, 0.0, 14.88], [0.0, 0.0, 17.6], [-5.77, 5.77, 17.6], [-5.73, 5.75, 20.23], [0.01, 0.07, 20.43], [-7.06, 4.97, 24.72], [-5.86, 6.73, 23.32], [0.0, 7.7, 6.91], [1.93, 5.77, 6.68], [1.94, 5.78, 9.39], [0.0, 7.69, 9.47], [0.0, 3.85, 12.16], [1.92, 5.77, 12.16], [1.92, 5.77, 14.88], [0.0, 3.85, 14.88], [0.0, 3.85, 17.6], [1.92, 5.77, 17.6], [2.04, 5.8, 20.16], [-0.06, 3.86, 20.39], [-0.49, 4.0, 23.05], [0.67, 6.18, 24.52], [-3.85, 3.85, 6.91], [-1.92, 1.92, 6.68], [-1.91, 1.93, 9.39], [-3.85, 3.84, 9.47], [0.0, 7.7, 12.16], [-1.92, 1.92, 12.16], [-1.92, 1.92, 14.88], [0.0, 7.7, 14.88], [0.0, 7.7, 17.6], [-1.92, 1.92, 17.6], [-1.9, 1.94, 20.12], [0.18, 7.61, 20.47], [0.56, 8.25, 23.0], [-1.68, 2.03, 24.27], [0.82, 3.26, 50.54], [-0.97, 2.81, 50.98], [-0.25, 9.19, 48.77], [2.88, 7.34, 48.49], [0.54, 6.36, 48.17], [-1.6, 2.31, 48.31], [-0.57, 4.34, 46.54], [0.44, 1.49, 46.49], [-0.6, 9.18, 46.29], [3.27, 7.26, 46.45], [-3.49, 3.38, 46.26], [1.29, 8.21, 46.17], [-5.49, 4.31, 44.57], [-1.48, 2.44, 44.57], [0.96, 3.42, 44.11], [3.5, 7.48, 44.11], [-2.83, 5.02, 42.22], [-0.19, 9.12, 42.23], [-2.59, 2.94, 42.22], [0.87, 7.3, 42.22], [3.5, 7.48, 40.34], [0.97, 3.42, 40.34], [-1.48, 2.44, 39.88], [-5.48, 4.31, 39.88], [1.3, 8.19, 38.2], [-3.46, 3.39, 38.21], [3.24, 7.26, 38.07], [-0.61, 9.18, 38.07], [0.39, 1.47, 37.94], [-0.62, 4.34, 37.94], [-1.64, 2.39, 36.27], [0.44, 6.29, 36.27], [2.89, 7.26, 35.81], [-0.35, 9.41, 35.81], [1.01, 3.1, 33.92], [-2.12, 5.27, 33.92], [-6.44, 4.86, 33.92], [-1.05, 3.46, 33.92], [-0.35, 9.41, 32.04], [2.89, 7.26, 32.04], [0.44, 6.29, 31.58], [-1.64, 2.39, 31.58], [-0.59, 4.33, 29.86], [0.33, 1.52, 29.62], [-0.64, 9.21, 29.71], [3.27, 7.22, 29.51], [-3.45, 3.36, 29.69], [1.31, 8.22, 29.4], [-5.22, 4.57, 27.94], [-1.6, 2.65, 27.84], [1.24, 3.5, 27.22], [-4.07, 10.73, 27.36], [-2.53, 10.04, 26.1], [-5.66, 4.08, 25.35], [-1.1, 9.03, 50.54], [-2.9, 8.58, 50.98], [1.67, 3.42, 48.77], [-2.89, 5.41, 48.49], [-5.23, 4.44, 48.17], [-3.53, 8.08, 48.31], [-2.49, 10.11, 46.54], [-1.49, 7.26, 46.49], [1.33, 3.41, 46.29], [-2.5, 5.33, 46.45], [2.28, 5.31, 46.26], [-4.48, 6.29, 46.17], [0.29, 6.24, 44.57], [-3.4, 8.21, 44.57], [-0.96, 9.19, 44.11], [-2.27, 5.56, 44.11], [2.94, 6.95, 42.22], [-5.96, 7.19, 42.23], [-4.51, 8.71, 42.22], [-4.9, 5.38, 42.22], [-2.27, 5.56, 40.34], [-0.96, 9.19, 40.34], [-3.4, 8.21, 39.88], [0.29, 6.23, 39.88], [-4.47, 6.26, 38.2], [2.31, 5.32, 38.21], [-2.53, 5.33, 38.07], [1.32, 3.41, 38.07], [-1.53, 7.24, 37.94], [-2.55, 10.11, 37.94], [-3.56, 8.16, 36.27], [-5.33, 4.36, 36.27], [-2.89, 5.34, 35.81], [1.58, 3.64, 35.81], [-0.91, 8.87, 33.92], [-4.04, 11.04, 33.92], [-0.67, 6.79, 33.92], [-2.98, 9.23, 33.92], [1.57, 3.64, 32.04], [-2.88, 5.34, 32.04], [-5.33, 4.37, 31.58], [-3.56, 8.16, 31.58], [-2.56, 10.13, 29.99], [-1.51, 7.26, 29.93], [1.29, 3.42, 29.85], [-2.51, 5.3, 29.85], [2.24, 5.31, 29.62], [-4.51, 6.27, 29.8], [0.12, 6.32, 27.91], [-3.42, 7.96, 28.15], [-1.1, 9.26, 27.44], [-2.45, 5.36, 27.74], [2.11, 4.26, 25.6], [-3.61, 8.38, 25.37]], "largest_force_eV_per_A": 0.078}, "notes_on_the_results": {"warnings": ["Alone, the slab of Ba₂In₂O₅ carries a field, by which its bare levels were moved 0.13 eV.", "Alone, the slab of Ba₂In₂O₅ has states deep in its gap, as a face that isn't fully reconstructed does. Its bare levels, the dipole and the work may therefore be far from a real surface's, and so may the line-up where the crystals hardly bond.", "The joined cell has next to no gap in r²SCAN, so the offsets depend on how the states there are filled.", "The joined cell has rearranged, moving an atom of Li in LiBr by 2.1 Å and an atom of O in Ba₂In₂O₅ by 3.3 Å, and another search could end elsewhere.", "The crystals have begun to react or mix, and the values include that. These atoms have lost at least half of their shortest bonds to their own crystal, and are bonded to the other: 1 Li of LiBr (from Br to O) and 1 Br of LiBr (from Li to In).", "Alone, the slab of Ba₂In₂O₅ has rearranged, moving an atom of In by 3.4 Å. Its bare levels are that slab's, and the work is measured against it."]}, "run_times": ["structure search with the learned potential PET-MAD and D3 (178 atoms): 518 s on 16 vCPUs (AMD EPYC).", "r²SCAN+rVV10 potentials and edges of a bulk crystal in our DFT code, 2 runs (2 to 18 atoms): 5 to 17 s each on 16 vCPUs (AMD EPYC).", "HSE06 band edges of a bulk crystal in our DFT code (2 atoms): 5 s on 16 vCPUs (AMD EPYC).", "HSE06 band edges of a bulk crystal in our DFT code (18 atoms): 14 s on 60 vCPUs (AMD EPYC).", "r²SCAN+rVV10 relaxation of a slab in our DFT code, 3 runs (70 to 178 atoms): 50 to 558 s each on 16 vCPUs (Intel Xeon).", "r²SCAN+rVV10 single point of a slab in our DFT code, 3 runs (70 to 178 atoms): 50 to 419 s each on 16 vCPUs (Intel Xeon)."]}